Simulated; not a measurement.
{"material": "Pm-3m SrTiO₃(110) on I-42d CuInS₂(110)", "family": "junctions of semiconductors and insulators", "design": {"substrate": "CuInS2", "film": "SrTiO3", "fit": 1}, "method": "One abrupt interface between two stoichiometric slabs in vacuum, at 0 K, with the film strained to the substrate. Indices are on the axes of each space group's standard setting. Each crystal was relaxed beforehand in r²SCAN+rVV10 in VASP. The learned potential PET-MAD ranked its faces and endings, and with D3 chose the arrangement, and but for magnetic metals and some other magnets set the film's thinning and inner displacements and each slab's far face, which DFT holds as they are. r²SCAN+rVV10 in our DFT code (PAW, 480 eV, dipole correction) relaxed up to 6 Å on each side of the interface, and the same atoms of each slab alone, for up to three pairs of endings. The values are those of the pair with the highest work of separation less the cost of its two cuts, which is the potential's less what the bare slabs gain in DFT. Band edges are those of the unstrained bulk crystals in HSE06, plus any spin–orbit shift from r²SCAN in VASP, lined up by the atoms' potentials in each slab's middle, and followed to the interface along any field there.", "check_against_measurements": {"summary": "The valence offsets were compared with published measurements on 103 pairs, whatever face was measured, and the conduction offsets on 40, many of them derived from measured gaps. They were 0.91 and 0.93 eV off (root mean square). Half of the valence offsets were within 0.38 eV, but 19 missed by over 1 eV, and the worst by 3.9 eV. Sorted afterwards, those with a face that is said to be made neutral by a partly filled plane, or with a warning of a field, did no better than predicting no change, and those with a gap of over 6 eV were about 1.2 eV off. The work and the dipole are unchecked. About a fifth of the library was added after this comparison: most of its magnets, ordered alloys and semimetals, every crystal of over 24 atoms, and those with Pr, Nd or a noble gas.", "properties": {"valence offset": {"bar": "missed, with a mean error in a change of 0.92 eV, against a bar of 0.35 and 1.76 for predicting no change", "least_change_taken_as_resolved": "0.95 eV"}, "conduction offset": {"bar": "missed, with a mean error in a change of 0.70 eV, against a bar of 0.35 and 1.42 for predicting no change", "least_change_taken_as_resolved": "0.95 eV"}}}, "known_limit": "Our DFT code often warns that a k-mesh, which is shifted off Γ, lacks the crystal's symmetry. For 107 bulk crystals with that warning, the HSE06 gaps were within 0.1 eV of VASP's. Its effect on the slabs is untested.", "warnings": ["Nothing tests how far the two crystals would react in time, or whether this interface could be grown. Other faces, endings or oxygen contents can give very different values."], "caution": "Some of these results are doubtful; see the notes after them.", "substrate": {"formula": "CuInS2", "space_group": "I-42d", "lattice_lengths_A": [5.497, 5.497, 11.102], "face": "(110)", "cells_in_the_ending": 1, "outer_planes_before_relaxing": "CuInS₂, CuInS₂ at 2.1 Å", "on_the_relaxed_bare_face": "each element's outermost atom lies at a depth of 0.0 Å for S, 0.7 Å for In and 0.8 Å for Cu", "hse06_gap_eV": 1.19, "r2scan_rvv10_gap_without_spin_orbit_coupling_eV": 0.36, "spin_orbit_coupling_included": true, "bare_ionisation_energy_eV": 5.83, "bare_electron_affinity_eV": 4.65}, "film": {"formula": "SrTiO3", "space_group": "Pm-3m", "lattice_lengths_A": [3.902, 3.902, 3.902], "face": "(110)", "cells_in_the_ending": 1, "outer_planes_before_relaxing": "O, SrTiO at 1.4 Å, O₂ at 2.8 Å (the cut goes through a plane of O₂, and leaves it partly filled, with O)", "on_the_relaxed_bare_face": "each element's outermost atom lies at a depth of 0.0 Å for O, 1.0 Å for Ti and 1.1 Å for Sr", "note": "The lattice lengths are the unstrained crystal's, and the bare levels the strained film's.", "hse06_gap_eV": 3.34, "r2scan_rvv10_gap_without_spin_orbit_coupling_eV": 2.27, "spin_orbit_coupling_included": true, "bare_ionisation_energy_eV": 7.16, "bare_electron_affinity_eV": 3.82}, "fit": "2 cells of SrTiO₃(110) on 1 of CuInS₂(110), with [1-11] along [1-11], in 43.2 Å² and 118 atoms; the film is strained by +0.6% and −0.4% in the plane and +0.1% along its normal", "values": {"valence_offset_eV": -2.25, "conduction_offset_eV": -0.1, "work_of_separation_J_per_m2": 1.15, "shortest_distance_across_A": 2.23, "interface_dipole_eV": -0.93, "alignment": "between types I and II, as the two conduction edges are nearly level"}, "standard_errors": {}, "definitions": {"valence_offset_eV": "The film's valence edge less the substrate's.", "conduction_offset_eV": "The film's conduction edge less the substrate's.", "work_of_separation_J_per_m2": "The energy to part the interface into two relaxed slabs, with the film still strained.", "shortest_distance_across_A": "The shortest distance between an atom of the substrate and one of the film.", "interface_dipole_eV": "How far joining raises the film's levels against the substrate's, from where a common vacuum level puts them."}, "search": ["the learned potential PET-MAD, with D3's dispersion, relaxed 32 placings, and has a work of separation of 1.20 J/m² for this one", "CuInS₂ ends, before relaxing and in one cell of its face, in CuInS₂, CuInS₂ at 2.1 Å", "SrTiO₃ ends, before relaxing and in one cell of its face, in O, SrTiO at 1.4 Å, O₂ at 2.8 Å (the cut goes through a plane of O₂, and leaves it partly filled, with O)"], "other_endings": [], "bonding": "shortest distance across 2.23 Å (O–In, the film's atom first); contacts within 1.17 times their covalent radii and 0.7 Å of both atoms' shortest: O–In 4.6 per nm² at 2.23–2.26 Å, Ti–S 4.6 per nm² at 2.78–2.83 Å, Sr–S 9.3 per nm² at 3.12–3.27 Å, Sr–Cu 2.3 per nm² at 3.57 Å", "structure": {"cell_A": [[6.777, 0.0, 0.0], [-2.318, 6.368, 0.0], [0.0, 0.0, 56.0]], "symbols": "S Cu In S S Cu In S S Cu In S S Cu In S S Cu In S S Cu In S S Cu In S S Cu In S S Cu In S S Cu In S S Cu In S S Cu In S O Sr Ti O O O Sr Ti O O O Sr Ti O O O Sr Ti O O O Sr Ti O O O Sr Ti O O O Sr Ti O O O Sr Ti O O O Sr Ti O O O Sr Ti O O O Sr Ti O O O Sr Ti O O O Sr Ti O O O Sr Ti O O", "substrate_atoms": 48, "positions_from_the_learned_potential_A": [[5.7, 0.84, 7.37], [-0.85, 2.98, 8.04], [1.35, 6.0, 7.98], [1.05, 3.77, 7.24], [4.34, 3.92, 9.31], [2.06, 3.31, 9.22], [0.07, 0.03, 9.39], [2.33, 0.98, 9.53], [1.14, 4.06, 11.22], [1.09, 6.37, 11.33], [5.59, 3.18, 11.33], [5.59, 0.7, 11.45], [2.19, 0.7, 13.16], [0.0, 0.0, 13.28], [2.23, 3.18, 13.28], [4.55, 4.07, 13.39], [5.7, 0.89, 15.11], [-1.16, 3.18, 15.22], [3.39, -0.0, 15.22], [1.03, 3.89, 15.33], [4.42, 3.89, 17.05], [2.23, 3.18, 17.16], [0.0, 0.0, 17.16], [2.32, 0.89, 17.28], [1.16, 4.07, 18.99], [3.39, -0.0, 19.11], [-1.16, 3.18, 19.11], [5.58, 0.7, 19.22], [2.19, 0.7, 20.94], [0.0, 0.0, 21.05], [2.23, 3.18, 21.05], [4.55, 4.07, 21.16], [5.7, 0.89, 22.88], [-1.16, 3.18, 22.99], [3.39, -0.0, 22.99], [1.03, 3.89, 23.11], [4.41, 3.88, 24.8], [2.23, 3.18, 24.93], [-2.31, 6.35, 24.94], [2.32, 0.9, 25.04], [1.11, 4.16, 26.67], [3.33, 0.07, 26.95], [-1.13, 3.14, 26.83], [5.58, 0.68, 27.0], [2.35, 0.87, 28.84], [-1.87, 6.23, 28.32], [1.99, 3.39, 28.83], [4.51, 4.06, 28.8], [1.99, 5.76, 48.76], [-0.09, 4.85, 47.67], [3.14, 4.96, 47.73], [-2.15, 6.29, 47.85], [4.65, 3.9, 46.42], [2.38, 5.49, 46.18], [0.01, 0.04, 44.9], [-1.18, 3.24, 44.94], [0.01, 4.78, 44.94], [2.24, 5.59, 43.55], [4.51, 4.0, 43.55], [-0.01, 4.79, 42.17], [3.38, 4.79, 42.17], [0.03, 0.02, 42.17], [4.51, 4.0, 40.79], [2.24, 5.59, 40.79], [0.03, 0.02, 39.41], [-1.13, 3.2, 39.41], [-0.01, 4.79, 39.41], [2.24, 5.59, 38.03], [4.51, 4.0, 38.03], [-0.01, 4.79, 36.65], [3.38, 4.79, 36.65], [0.03, 0.02, 36.65], [4.49, 3.99, 35.2], [2.23, 5.61, 35.32], [0.02, 0.04, 33.96], [-1.14, 3.22, 33.88], [0.02, 4.77, 33.93], [2.38, 5.44, 32.67], [4.73, 3.89, 32.35], [-0.11, 4.88, 31.12], [3.29, 4.83, 31.25], [0.02, 0.02, 31.15], [2.07, 5.28, 29.98], [-0.24, 2.58, 48.76], [4.46, 1.66, 47.67], [0.91, 1.78, 47.73], [2.39, 3.11, 47.85], [2.42, 0.71, 46.42], [0.15, 2.31, 46.18], [2.23, 3.22, 44.9], [3.37, 0.06, 44.94], [4.55, 1.6, 44.94], [0.01, 2.4, 43.55], [2.28, 0.81, 43.55], [4.54, 1.61, 42.17], [1.15, 1.61, 42.17], [2.26, 3.2, 42.17], [2.28, 0.81, 40.79], [0.01, 2.4, 40.79], [2.26, 3.2, 39.41], [3.42, 0.02, 39.41], [4.54, 1.61, 39.41], [0.01, 2.4, 38.03], [2.28, 0.81, 38.03], [4.54, 1.61, 36.65], [1.15, 1.61, 36.65], [2.26, 3.2, 36.65], [2.27, 0.83, 35.21], [-0.01, 2.4, 35.31], [2.27, 3.19, 33.95], [3.4, 0.04, 33.89], [4.58, 1.58, 33.85], [0.2, 2.32, 32.66], [2.45, 0.65, 32.37], [4.58, 1.57, 30.95], [1.08, 1.67, 31.2], [2.54, 3.0, 31.2], [0.18, 2.68, 29.98]], "relaxed_positions_A": [[5.7, 0.84, 7.37], [-0.85, 2.98, 8.04], [1.35, 6.0, 7.98], [1.05, 3.77, 7.24], [4.34, 3.92, 9.31], [2.06, 3.31, 9.22], [0.07, 0.03, 9.39], [2.33, 0.98, 9.53], [1.14, 4.06, 11.22], [1.09, 6.37, 11.33], [5.59, 3.18, 11.33], [5.59, 0.7, 11.45], [2.19, 0.7, 13.16], [0.0, 0.0, 13.28], [2.23, 3.18, 13.28], [4.55, 4.07, 13.39], [5.7, 0.89, 15.11], [-1.16, 3.18, 15.22], [3.39, 0.0, 15.22], [1.03, 3.89, 15.33], [4.42, 3.89, 17.05], [2.23, 3.18, 17.16], [0.0, 0.0, 17.16], [2.32, 0.89, 17.28], [1.16, 4.07, 18.99], [3.39, 0.0, 19.11], [-1.16, 3.18, 19.11], [5.58, 0.7, 19.22], [2.19, 0.7, 20.94], [0.0, 0.0, 21.05], [2.23, 3.18, 21.05], [4.55, 4.07, 21.16], [5.7, 0.89, 22.88], [-1.16, 3.18, 22.99], [3.39, 0.0, 22.99], [1.03, 3.89, 23.11], [4.41, 3.87, 24.81], [2.23, 3.18, 24.93], [-2.31, 6.35, 24.93], [2.31, 0.9, 25.05], [1.1, 4.15, 26.67], [3.32, 0.06, 26.95], [-1.13, 3.13, 26.84], [5.58, 0.67, 27.0], [2.37, 0.87, 28.87], [-1.86, 6.24, 28.29], [2.0, 3.38, 28.82], [4.51, 4.06, 28.82], [2.0, 5.76, 48.77], [-0.08, 4.84, 47.68], [3.15, 4.96, 47.74], [-2.15, 6.29, 47.86], [4.66, 3.89, 46.43], [2.39, 5.49, 46.19], [0.01, 0.03, 44.91], [-1.17, 3.24, 44.95], [0.01, 4.78, 44.95], [2.25, 5.58, 43.56], [4.52, 3.99, 43.56], [-0.0, 4.79, 42.18], [3.39, 4.79, 42.18], [0.04, 0.01, 42.18], [4.52, 3.99, 40.8], [2.25, 5.58, 40.8], [0.04, 0.01, 39.42], [-1.12, 3.19, 39.42], [-0.0, 4.79, 39.42], [2.25, 5.58, 38.04], [4.52, 3.99, 38.04], [-0.0, 4.79, 36.66], [3.39, 4.79, 36.66], [0.04, 0.01, 36.66], [4.5, 3.99, 35.22], [2.24, 5.6, 35.34], [0.03, 0.03, 33.96], [-1.13, 3.21, 33.89], [0.03, 4.76, 33.94], [2.39, 5.44, 32.7], [4.73, 3.88, 32.37], [-0.12, 4.89, 31.11], [3.3, 4.83, 31.26], [0.02, 0.02, 31.18], [2.06, 5.26, 30.01], [-0.23, 2.57, 48.77], [4.47, 1.66, 47.68], [0.92, 1.77, 47.74], [2.4, 3.1, 47.86], [2.43, 0.71, 46.43], [0.16, 2.3, 46.19], [2.24, 3.22, 44.91], [3.38, 0.05, 44.95], [4.56, 1.59, 44.95], [0.02, 2.4, 43.56], [2.29, 0.81, 43.56], [4.54, 1.6, 42.18], [1.16, 1.6, 42.18], [2.27, 3.19, 42.18], [2.29, 0.81, 40.8], [0.02, 2.4, 40.8], [2.27, 3.19, 39.42], [3.43, 0.01, 39.42], [4.54, 1.6, 39.42], [0.02, 2.4, 38.04], [2.29, 0.81, 38.04], [4.54, 1.6, 36.66], [1.16, 1.6, 36.66], [2.27, 3.19, 36.66], [2.28, 0.83, 35.23], [0.0, 2.39, 35.33], [2.27, 3.19, 33.96], [3.41, 0.03, 33.9], [4.58, 1.57, 33.88], [0.21, 2.31, 32.68], [2.45, 0.64, 32.4], [4.6, 1.57, 30.94], [1.09, 1.68, 31.21], [2.55, 3.0, 31.24], [0.2, 2.69, 30.0]], "largest_force_eV_per_A": 0.038}, "notes_on_the_results": {"warnings": ["SrTiO₃'s bare levels, and so the dipole, are those of its partly filled plane, and may be far from a real surface's. So may the line-up, where the crystals hardly bond."]}, "run_times": ["structure search with the learned potential PET-MAD and D3 (118 atoms): 296 s on 16 vCPUs (AMD EPYC).", "r²SCAN+rVV10 potentials and edges of a bulk crystal in our DFT code, 2 runs (5 to 8 atoms): 4 to 5 s each on 16 vCPUs (AMD EPYC).", "HSE06 band edges of a bulk crystal in our DFT code, 2 runs (5 to 8 atoms): 5 to 9 s each on 16 vCPUs (AMD EPYC, Intel Xeon).", "r²SCAN+rVV10 relaxation of a slab in our DFT code, 3 runs (48 to 118 atoms): 63 to 659 s each on 16 vCPUs (AMD EPYC).", "r²SCAN+rVV10 single point of a slab in our DFT code, 3 runs (48 to 118 atoms): 34 to 200 s each on 16 vCPUs (AMD EPYC)."]}